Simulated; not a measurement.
{"material": "R-3m NaRhO₂(0001) on 4H SiC(0001)A", "family": "junctions of semiconductors and insulators", "design": {"substrate": "SiC 4H", "film": "NaRhO2", "fit": 1}, "method": "One abrupt interface between two stoichiometric slabs in vacuum, at 0 K, with the film strained to the substrate. Indices are on the axes of each space group's standard setting. Each crystal was relaxed beforehand in r²SCAN+rVV10 in VASP. The learned potential PET-MAD ranked its faces and endings, and with D3 chose the arrangement, and but for magnetic metals and some other magnets set the film's thinning and inner displacements and each slab's far face, which DFT holds as they are. r²SCAN+rVV10 in our DFT code (PAW, 480 eV, dipole correction) relaxed up to 6 Å on each side of the interface, and the same atoms of each slab alone, for up to three pairs of endings. The values are those of the pair whose joined cell has the lowest energy in that DFT, once their unlike far faces are allowed for. The joined cells have the same atoms, and what one far face costs more than another is taken from single points of the same method, on slabs as wide as one repeat of the ending, which have those far faces, as the potential relaxed them, under the same top. Band edges are those of the unstrained bulk crystals in HSE06, plus any spin–orbit shift, lined up by the atoms' potentials in each slab's middle, and followed to the interface along any field there. The spin–orbit shifts of NaRhO₂ are from r²SCAN in VASP.", "check_against_measurements": {"summary": "The valence offsets were compared with published measurements on 103 pairs, whatever face was measured, and the conduction offsets on 40, many of them derived from measured gaps. They were 0.91 and 0.93 eV off (root mean square). Half of the valence offsets were within 0.38 eV, but 19 missed by over 1 eV, and the worst by 3.9 eV. Sorted afterwards, those with a face that is said to be made neutral by a partly filled plane, or with a warning of a field, did no better than predicting no change, and those with a gap of over 6 eV were about 1.2 eV off. The work and the dipole are unchecked. About a fifth of the library was added after this comparison: most of its magnets, ordered alloys and semimetals, every crystal of over 24 atoms, and those with Pr, Nd or a noble gas.", "properties": {"valence offset": {"bar": "missed, with a mean error in a change of 0.92 eV, against a bar of 0.35 and 1.76 for predicting no change", "least_change_taken_as_resolved": "0.95 eV"}, "conduction offset": {"bar": "missed, with a mean error in a change of 0.70 eV, against a bar of 0.35 and 1.42 for predicting no change", "least_change_taken_as_resolved": "0.95 eV"}}}, "known_limit": "Our DFT code often warns that a k-mesh, which is shifted off Γ, lacks the crystal's symmetry. For 107 bulk crystals with that warning, the HSE06 gaps were within 0.1 eV of VASP's. Its effect on the slabs is untested.", "warnings": ["Nothing tests how far the two crystals would react in time, or whether this interface could be grown. Other faces, endings or oxygen contents can give very different values."], "caution": "Some of these results are doubtful; see the notes after them.", "substrate": {"formula": "SiC", "space_group": "P6_3mc (4H)", "lattice_lengths_A": [3.074, 3.074, 10.063], "face": "(0001)A", "cells_in_the_ending": 4, "outer_planes_before_relaxing": "C, Si₄ at 1.9 Å, C₄ at 2.5 Å", "on_the_relaxed_bare_face": "each element's outermost atom lies at a depth of 0.0 Å for C and 1.1 Å for Si", "hse06_gap_eV": 3.14, "r2scan_rvv10_gap_without_spin_orbit_coupling_eV": 2.57, "spin_orbit_coupling_included": false, "bare_ionisation_energy_eV": 7.45, "bare_electron_affinity_eV": 4.31}, "film": {"formula": "NaRhO2", "space_group": "R-3m", "lattice_lengths_A": [3.111, 3.111, 15.156], "face": "(0001)", "cells_in_the_ending": 2, "outer_planes_before_relaxing": "Na, O₂ at 1.5 Å, Rh₂ at 2.5 Å", "on_the_relaxed_bare_face": "each element's outermost atom lies at a depth of 0.0 Å for Na, 1.3 Å for O and 2.3 Å for Rh", "note": "The lattice lengths are the unstrained crystal's, and the bare levels the strained film's.", "hse06_gap_eV": 3.24, "r2scan_rvv10_gap_without_spin_orbit_coupling_eV": 1.73, "spin_orbit_coupling_included": true, "bare_ionisation_energy_eV": 3.16, "bare_electron_affinity_eV": -0.09}, "fit": "4 cells of NaRhO₂(0001) on 4 of SiC(0001)A, with [11-20] along [11-20], in 32.7 Å² and 144 atoms; the film is strained by −1.2% and −1.2% in the plane and +1.5% along its normal", "values": {"valence_offset_eV": 1.07, "conduction_offset_eV": 1.17, "work_of_separation_J_per_m2": 0.99, "shortest_distance_across_A": 2.55, "interface_dipole_eV": -3.22, "alignment": "staggered (type II), with the lower conduction edge in SiC and the higher valence edge in NaRhO₂"}, "standard_errors": {"valence_offset_eV": 0.12, "conduction_offset_eV": 0.12, "interface_dipole_eV": 0.12}, "definitions": {"valence_offset_eV": "The film's valence edge less the substrate's.", "conduction_offset_eV": "The film's conduction edge less the substrate's.", "work_of_separation_J_per_m2": "The energy to part the interface into two relaxed slabs, with the film still strained.", "shortest_distance_across_A": "The shortest distance between an atom of the substrate and one of the film.", "interface_dipole_eV": "How far joining raises the film's levels against the substrate's, from where a common vacuum level puts them.", "standard_errors": "Rough allowances for tied endings, a field in a slab, charge in r²SCAN's bands or a semimetal's gap on the k-mesh. They aren't statistical, and leave out the method's own error."}, "search": ["the learned potential PET-MAD, with D3's dispersion, relaxed 48 placings of 3 pairs of endings, and has a work of separation of 1.20 J/m² for this one", "SiC(0001)A is made neutral by a partly filled outer plane, and ends, before relaxing and in 4 cells of its face, in C, Si₄ at 1.9 Å, C₄ at 2.5 Å", "NaRhO₂(0001) is made neutral by a partly filled outer plane, and ends, before relaxing and in 2 cells of its face, in Na, O₂ at 1.5 Å, Rh₂ at 2.5 Å"], "other_endings": ["in the same DFT with SiC ending in another arrangement of the same planes, which ranks 0.05 J/m² behind: valence offset +1.12 eV, conduction offset +1.22 eV, dipole −3.35 eV and work of separation 0.99 J/m², with a bare ionisation energy of 7.62 eV for SiC and Na–C nearest across (its joined cell's furthest atom, of C, moved 1.85 Å; less sure, for a field in a slab, next to no gap in the joined cell, states deep in a bare slab's gap, a rearranged joined cell and a rearranged bare slab)", "in the same DFT with SiC ending in Si₃, C₄ at 0.6 Å, Si₄ at 2.5 Å, which ranks 0.24 J/m² behind: valence offset −1.05 eV, conduction offset −0.95 eV, dipole −3.08 eV and work of separation 1.46 J/m², with a bare ionisation energy of 5.19 eV for SiC and O–Si nearest across (its joined cell's furthest atom, of O, moved 0.63 Å; less sure, for a field in a slab, next to no gap in the joined cell and states deep in a bare slab's gap)"], "bonding": "shortest distance across 2.55 Å (Na–C, the film's atom first); contacts within 1.17 times their covalent radii and 0.7 Å of both atoms' shortest: Na–C 6.1 per nm² at 2.55–2.56 Å", "structure": {"cell_A": [[6.148, 0.0, 0.0], [-3.074, 5.324, 0.0], [0.0, 0.0, 60.48]], "symbols": "C C C Si Si Si Si C C C C Si Si Si Si C C C C Si Si Si Si C C C C Si Si Si Si C C C C Si Si Si Si C C C C Si Si Si Si C C C C Si Si Si Si C C C C Si Si Si Si C C C C Si Si Si Si C C C C Si Si Si Si C Na O O Rh Rh O O Na Na O O Rh Rh O O Na Na O O Rh Rh O O Na Na O O Rh Rh O O Na Na O O Rh Rh O O Na Na O O Rh Rh O O Na Na O O Rh Rh O O Na Na O O Rh Rh O O Na", "substrate_atoms": 80, "positions_from_the_learned_potential_A": [[3.04, 3.54, 6.86], [1.53, 0.92, 6.86], [0.01, 3.54, 6.87], [-2.9, 5.22, 7.37], [-1.55, 2.84, 7.36], [-0.17, 5.23, 7.36], [1.53, 2.66, 7.29], [6.13, 0.01, 9.27], [4.61, 2.64, 9.27], [3.09, 0.01, 9.27], [1.54, 2.66, 9.28], [1.54, 4.42, 9.88], [3.06, 1.78, 9.88], [-1.54, 4.44, 9.88], [0.01, 1.78, 9.88], [1.54, 4.44, 11.77], [3.07, 1.77, 11.77], [-1.54, 4.44, 11.77], [-0.0, 1.77, 11.77], [0.0, 0.0, 12.4], [-1.54, 2.66, 12.4], [3.07, -0.0, 12.4], [1.54, 2.66, 12.4], [0.0, 0.0, 14.28], [-1.54, 2.66, 14.28], [3.07, -0.0, 14.28], [1.54, 2.66, 14.28], [4.61, 0.89, 14.91], [3.07, 3.55, 14.91], [1.54, 0.89, 14.91], [-0.0, 3.55, 14.91], [4.61, 0.89, 16.81], [3.07, 3.55, 16.81], [1.54, 0.89, 16.81], [-0.0, 3.55, 16.81], [0.0, 0.0, 17.43], [-1.54, 2.66, 17.43], [3.07, -0.0, 17.43], [1.54, 2.66, 17.43], [0.0, 0.0, 19.31], [-1.54, 2.66, 19.31], [3.07, -0.0, 19.31], [1.54, 2.66, 19.31], [1.54, 4.44, 19.95], [3.07, 1.77, 19.95], [-1.54, 4.44, 19.95], [-0.0, 1.77, 19.95], [1.54, 4.44, 21.84], [3.07, 1.77, 21.84], [-1.54, 4.44, 21.84], [-0.0, 1.77, 21.84], [0.0, 0.0, 22.46], [-1.54, 2.66, 22.46], [3.07, -0.0, 22.46], [1.54, 2.66, 22.46], [0.0, 0.0, 24.35], [-1.54, 2.66, 24.35], [3.07, -0.0, 24.35], [1.54, 2.66, 24.35], [4.61, 0.89, 24.98], [3.07, 3.55, 24.98], [1.54, 0.89, 24.98], [-0.0, 3.55, 24.98], [4.61, 0.91, 26.89], [3.09, 3.54, 26.89], [1.53, 0.89, 26.86], [-0.02, 3.54, 26.89], [0.0, 0.0, 27.44], [-1.54, 2.66, 27.6], [3.07, 0.0, 27.44], [1.54, 2.66, 27.44], [3.06, 5.32, 29.32], [4.61, 2.66, 29.87], [0.01, 5.32, 29.32], [1.54, 2.68, 29.32], [1.54, 4.44, 29.59], [2.89, 1.67, 30.16], [-1.54, 4.64, 30.16], [0.18, 1.67, 30.16], [1.54, 0.88, 31.35], [-1.55, 5.17, 53.62], [-1.56, 3.44, 52.27], [3.05, 0.75, 52.32], [1.52, 1.66, 51.27], [-0.02, 4.31, 51.23], [-1.56, 5.21, 50.18], [3.05, 2.52, 50.2], [3.06, 0.76, 48.7], [-1.55, 3.42, 48.71], [-0.02, 4.31, 47.2], [1.52, 1.65, 47.2], [3.06, 2.54, 46.15], [-1.56, 5.2, 46.15], [3.06, 0.76, 45.1], [1.52, 3.42, 45.1], [1.52, 1.65, 43.59], [-0.02, 4.31, 43.59], [-1.56, 5.2, 42.08], [3.06, 2.54, 42.08], [-1.56, 3.42, 41.02], [3.06, 0.76, 41.02], [1.52, 1.65, 39.97], [-0.02, 4.31, 39.97], [3.06, 2.53, 38.46], [-1.55, 5.19, 38.47], [3.06, 0.74, 37.0], [-1.55, 3.43, 36.99], [-0.01, 4.3, 35.9], [1.52, 1.65, 35.95], [3.06, 2.51, 34.93], [-1.55, 5.2, 34.92], [2.97, 0.77, 33.46], [1.52, 5.17, 53.62], [1.52, 3.44, 52.27], [-0.02, 0.75, 52.32], [4.59, 1.66, 51.27], [3.05, 4.31, 51.23], [1.52, 5.21, 50.18], [-0.02, 2.52, 50.2], [-0.02, 0.76, 48.7], [1.52, 3.42, 48.71], [3.06, 4.31, 47.2], [4.59, 1.65, 47.2], [-0.02, 2.54, 46.15], [1.52, 5.2, 46.15], [-0.02, 0.76, 45.1], [-1.56, 3.42, 45.1], [4.59, 1.65, 43.59], [3.06, 4.31, 43.59], [1.52, 5.2, 42.08], [-0.02, 2.54, 42.08], [1.52, 3.42, 41.02], [-0.02, 0.76, 41.02], [4.59, 1.65, 39.97], [3.06, 4.31, 39.97], [-0.02, 2.53, 38.46], [1.52, 5.19, 38.47], [-0.02, 0.74, 37.0], [1.52, 3.43, 36.99], [3.05, 4.3, 35.91], [4.6, 1.65, 35.94], [-0.01, 2.51, 34.93], [1.52, 5.22, 34.86], [0.07, 0.77, 33.46]], "relaxed_positions_A": [[3.04, 3.54, 6.86], [1.53, 0.92, 6.86], [0.01, 3.54, 6.87], [-2.9, 5.22, 7.37], [-1.55, 2.84, 7.36], [-0.17, 5.23, 7.36], [1.53, 2.66, 7.29], [6.13, 0.01, 9.27], [4.61, 2.64, 9.27], [3.09, 0.01, 9.27], [1.54, 2.66, 9.28], [1.54, 4.42, 9.88], [3.06, 1.78, 9.88], [-1.54, 4.44, 9.88], [0.01, 1.78, 9.88], [1.54, 4.44, 11.77], [3.07, 1.77, 11.77], [-1.54, 4.44, 11.77], [0.0, 1.77, 11.77], [0.0, 0.0, 12.4], [-1.54, 2.66, 12.4], [3.07, 0.0, 12.4], [1.54, 2.66, 12.4], [0.0, 0.0, 14.28], [-1.54, 2.66, 14.28], [3.07, 0.0, 14.28], [1.54, 2.66, 14.28], [4.61, 0.89, 14.91], [3.07, 3.55, 14.91], [1.54, 0.89, 14.91], [0.0, 3.55, 14.91], [4.61, 0.89, 16.81], [3.07, 3.55, 16.81], [1.54, 0.89, 16.81], [0.0, 3.55, 16.81], [0.0, 0.0, 17.43], [-1.54, 2.66, 17.43], [3.07, 0.0, 17.43], [1.54, 2.66, 17.43], [0.0, 0.0, 19.31], [-1.54, 2.66, 19.31], [3.07, 0.0, 19.31], [1.54, 2.66, 19.31], [1.54, 4.44, 19.95], [3.07, 1.77, 19.95], [-1.54, 4.44, 19.95], [0.0, 1.77, 19.95], [1.54, 4.44, 21.84], [3.07, 1.77, 21.84], [-1.54, 4.44, 21.84], [0.0, 1.77, 21.84], [0.0, 0.0, 22.46], [-1.54, 2.66, 22.46], [3.07, 0.0, 22.46], [1.54, 2.66, 22.46], [0.0, 0.0, 24.35], [-1.54, 2.66, 24.35], [3.07, 0.0, 24.35], [1.54, 2.66, 24.35], [4.61, 0.89, 24.98], [3.07, 3.55, 24.98], [1.54, 0.89, 24.98], [0.0, 3.55, 24.98], [4.61, 0.91, 26.88], [3.09, 3.54, 26.88], [1.54, 0.89, 26.85], [-0.01, 3.54, 26.88], [-0.0, 0.0, 27.46], [-1.54, 2.66, 27.6], [3.08, 0.0, 27.46], [1.54, 2.67, 27.46], [3.06, 5.32, 29.31], [4.61, 2.66, 29.82], [0.01, 5.32, 29.31], [1.54, 2.69, 29.31], [1.54, 4.45, 29.77], [2.89, 1.68, 30.13], [-1.54, 4.63, 30.13], [0.18, 1.68, 30.13], [1.54, 0.87, 31.29], [-1.54, 5.12, 53.58], [-1.55, 3.39, 52.23], [3.07, 0.7, 52.28], [1.53, 1.61, 51.23], [-0.01, 4.26, 51.19], [-1.54, 5.17, 50.14], [3.07, 2.47, 50.15], [3.07, 0.71, 48.66], [-1.54, 3.38, 48.66], [-0.01, 4.26, 47.16], [1.53, 1.6, 47.16], [3.07, 2.49, 46.11], [-1.54, 5.15, 46.11], [3.07, 0.71, 45.06], [1.53, 3.37, 45.06], [1.53, 1.6, 43.55], [-0.01, 4.26, 43.55], [-1.54, 5.15, 42.04], [3.07, 2.49, 42.04], [-1.54, 3.37, 40.98], [3.07, 0.71, 40.98], [1.53, 1.6, 39.93], [-0.01, 4.26, 39.93], [3.07, 2.48, 38.41], [-1.54, 5.15, 38.41], [3.07, 0.7, 36.9], [-1.54, 3.38, 36.9], [-0.0, 4.25, 35.84], [1.53, 1.6, 35.87], [3.07, 2.47, 34.87], [-1.54, 5.15, 34.85], [3.0, 0.71, 33.37], [1.53, 5.12, 53.58], [1.53, 3.39, 52.23], [-0.01, 0.7, 52.28], [4.6, 1.61, 51.23], [3.07, 4.26, 51.19], [1.53, 5.17, 50.14], [-0.01, 2.47, 50.15], [-0.0, 0.71, 48.66], [1.53, 3.38, 48.66], [3.07, 4.26, 47.16], [4.6, 1.6, 47.16], [-0.01, 2.49, 46.11], [1.53, 5.15, 46.11], [-0.01, 0.71, 45.06], [-1.54, 3.37, 45.06], [4.61, 1.6, 43.55], [3.07, 4.26, 43.55], [1.53, 5.15, 42.04], [-0.01, 2.49, 42.04], [1.53, 3.37, 40.98], [-0.01, 0.71, 40.98], [4.61, 1.6, 39.93], [3.07, 4.26, 39.93], [-0.0, 2.48, 38.41], [1.53, 5.15, 38.41], [-0.01, 0.7, 36.9], [1.53, 3.38, 36.89], [3.07, 4.25, 35.84], [4.61, 1.6, 35.86], [-0.01, 2.47, 34.87], [1.53, 5.16, 34.82], [0.06, 0.71, 33.37]], "largest_force_eV_per_A": 0.046}, "notes_on_the_results": {"warnings": ["The slab of SiC carries a field, by which its levels are put 0.78 eV lower at the interface than in its middle. The values are less sure for that.", "Alone, the slab of SiC has states deep in its gap, as a face that isn't fully reconstructed does. Its bare levels, the dipole and the work may therefore be far from a real surface's, and so may the line-up where the crystals hardly bond.", "Alone, the slab of NaRhO₂ has states deep in its gap, as a face that isn't fully reconstructed does. Its bare levels, the dipole and the work may therefore be far from a real surface's, and so may the line-up where the crystals hardly bond.", "The joined cell has next to no gap in r²SCAN, so the offsets depend on how the states there are filled.", "The joined cell has rearranged, moving an atom of C in SiC by 1.9 Å, and another search could end elsewhere.", "Alone, the slab of SiC has rearranged, moving an atom of C by 1.9 Å, much as in the joined cell. Its bare levels are that slab's, and the work is measured against it.", "The comparison with measurements ranked the pairs of endings by their works of separation less the learned potential's costs of cutting their faces, and wasn't repeated with this ranking."]}, "run_times": ["structure search with the learned potential PET-MAD and D3 (144 atoms): 391 s on 16 vCPUs (Intel Xeon).", "r²SCAN+rVV10 potentials and edges of a bulk crystal in our DFT code, 2 runs (4 to 8 atoms): 4 to 9 s each on 16 vCPUs (AMD EPYC).", "HSE06 band edges of a bulk crystal in our DFT code, 2 runs (4 to 8 atoms): 6 to 7 s each on 16 vCPUs (AMD EPYC).", "r²SCAN+rVV10 relaxation of a slab in our DFT code (144 atoms): 4,123 s on 16 vCPUs (Intel Xeon).", "r²SCAN+rVV10 relaxation of a slab in our DFT code, 8 runs (64 to 144 atoms): 686 to 4,726 s each on 16 vCPUs (AMD EPYC, Intel Xeon).", "r²SCAN+rVV10 single point of a slab in our DFT code, 4 runs (64 to 144 atoms): 166 to 1,239 s each on 16 vCPUs (Intel Xeon).", "r²SCAN+rVV10 relaxation of a slab in our DFT code, 3 runs (80 atoms): 72 to 89 s each on 16 vCPUs (AMD EPYC).", "r²SCAN+rVV10 single point of a slab in our DFT code, 3 runs (80 atoms): 31 to 43 s each on 16 vCPUs (AMD EPYC, Intel Xeon).", "r²SCAN+rVV10 single points of two or three slabs that differ in their far faces, for the ranking, in our DFT code, 2 runs (80 to 112 atoms): 136 to 218 s each on 16 vCPUs (Intel Xeon).", "HSE06 band edges of SiC, at listed points and over the zone, in our DFT code (8 atoms): 7 s on 16 vCPUs (AMD EPYC).", "HSE06 band edges of NaRhO₂, at listed points and over the zone, in our DFT code (4 atoms): 18 s on 16 vCPUs (Intel Xeon)."]}